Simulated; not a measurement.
{"material": "Pm-3m TmAu(110) on Cmcm InBr(010)", "family": "metals on semiconductors and insulators", "design": {"substrate": "InBr", "film": "TmAu", "fit": 1}, "method": "One abrupt interface between two stoichiometric slabs in vacuum, at 0 K, with the film strained to the substrate. Indices are on the axes of each space group's standard setting. Each crystal was relaxed beforehand in r²SCAN+rVV10 in VASP. The learned potential PET-MAD ranked its faces and endings, and with D3 chose the arrangement, and but for magnetic metals and some other magnets set the film's thinning and inner displacements and each slab's far face, which DFT holds as they are. r²SCAN+rVV10 in our DFT code (PAW, 480 eV, dipole correction) relaxed up to 6 Å on each side of the interface, and the same atoms of each slab alone, for up to three pairs of endings. The values are those of the pair with the highest work of separation less the cost of its two cuts, which is the potential's less what the bare slabs gain in DFT. Band edges are those of the unstrained bulk crystals in HSE06, plus any spin–orbit shift from r²SCAN in VASP, lined up by the atoms' potentials in each slab's middle, and followed to the interface along any field there.", "check_against_measurements": {"summary": "The barriers were compared with published measurements on 249 pairs, whatever face was measured and with a pair's two barriers related by its measured gap, and were 0.45 eV off for electrons and 0.53 for holes (root mean square), with the largest misses on wide gaps. Their differences between two substrates under one metal beat predicting none, though for electrons only narrowly without the gaps of over 5 eV, but those between two metals on one substrate didn't: they were 0.44 eV off against 0.38, though 70% of those measured at 0.2 eV or more had the right sign. The works were compared with those of 62 pairs, mostly from liquid drops on ceramics or glass and then raised by 28% (the median by which the solid metals' calculated surface energies exceed their liquids' measured surface tensions), and were 0.76 J/m² too high on average, most of all on nitrides, SiC and diamond, and their differences were worse than predicting none (1.04 against 0.54 J/m²). The dipole is unchecked. Where two metals' barriers were calculated to differ by 0.65 eV or more, the measured difference was typically a third of that, so a ranking of metals is the calculation's, and may not hold in real contacts. The 25 electron barriers that were calculated at 0.6 eV or less, with 1.5 eV or more for holes, were 0.5 eV too low on average. About a fifth of the library was added after this comparison: most of its magnets, ordered alloys and semimetals, every crystal of over 24 atoms, and those with Pr, Nd or a noble gas. Eleven electron barriers with those metals, seven of them Cr's, were then 0.77 eV off, or 0.43 without Cr on BN, which was 2.2 eV too low. Three more were stopped unfinished.", "properties": {"electron barrier": {"bar": "missed, with an error in a change of substrate of 0.63 eV, against a bar of 0.40 and 1.31 for predicting no change", "least_change_taken_as_resolved": "0.65 eV"}, "hole barrier": {"bar": "missed, with an error in a change of substrate of 0.80 eV, against a bar of 0.40 and 1.71 for predicting no change", "least_change_taken_as_resolved": "0.8 eV"}}, "failed": {"a barrier's change between two metals on one substrate": "an error of 0.44 eV, against a bar of 0.40 and 0.38 for predicting no change", "work of separation": "an error in a change of 1.04 J/m², against a bar of 0.45 and 0.54 for predicting no change"}}, "known_limit": "Against measurements of liquid metals on crystals with a gap, this method's works of separation did worse than predicting no change. They are those of ideal, clean faces, and can be many times the measured ones, above all on diamond, SiC and nitrides. Where our DFT code holds a lanthanide's 4f shell in the core, it uses pslibrary's PAW files with an added f projector. That projector was set by agreement with VASP, so a repeat in VASP isn't wholly independent. Our DFT code often warns that a k-mesh, which is shifted off Γ, lacks the crystal's symmetry. For 107 bulk crystals with that warning, the HSE06 gaps were within 0.1 eV of VASP's. Its effect on the slabs is untested.", "warnings": ["The 4f electrons of Tm are held in the core, as for a trivalent atom, by pslibrary's PAW files with an added f projector that was set by agreement with VASP.", "Nothing tests how far the two crystals would react in time, or whether this interface could be grown. Other faces, endings or oxygen contents can give very different values."], "caution": "Some of these results are doubtful; see the notes after them.", "substrate": {"formula": "InBr", "space_group": "Cmcm", "lattice_lengths_A": [4.499, 12.216, 4.54], "face": "(010)", "cells_in_the_ending": 1, "outer_planes_before_relaxing": "In, Br at 0.6 Å, Br at 3.0 Å", "on_the_relaxed_bare_face": "each element's outermost atom lies at a depth of 0.0 Å for In and 0.6 Å for Br", "hse06_gap_eV": 1.31, "r2scan_rvv10_gap_without_spin_orbit_coupling_eV": 1.1, "spin_orbit_coupling_included": true, "bare_ionisation_energy_eV": 4.46, "bare_electron_affinity_eV": 3.15}, "film": {"formula": "TmAu", "space_group": "Pm-3m", "lattice_lengths_A": [3.51, 3.51, 3.51], "face": "(110)", "cells_in_the_ending": 1, "outer_planes_before_relaxing": "TmAu, TmAu at 2.5 Å", "on_the_relaxed_bare_face": "each element's outermost atom lies at a depth of 0.0 Å for Tm and 0.2 Å for Au", "note": "The lattice lengths are the unstrained crystal's, and the bare levels the strained film's.", "bare_work_function_eV": 3.66}, "fit": "6 cells of TmAu(110) on 5 of InBr(010), with [1-10] along [201], in 102.1 Å² and 140 atoms; the film is strained by +1.6% and −3.8% in the plane and +1.4% along its normal", "values": {"electron_barrier_eV": 0.36, "hole_barrier_eV": 0.94, "work_of_separation_J_per_m2": 1.28, "shortest_distance_across_A": 2.8, "interface_dipole_eV": 0.15}, "standard_errors": {}, "definitions": {"electron_barrier_eV": "The substrate's conduction edge less the Fermi level.", "hole_barrier_eV": "The Fermi level less the substrate's valence edge.", "work_of_separation_J_per_m2": "The energy to part the interface into two relaxed slabs, with the film still strained.", "shortest_distance_across_A": "The shortest distance between an atom of the substrate and one of the film.", "interface_dipole_eV": "How far joining raises the film's levels against the substrate's, from where a common vacuum level puts them."}, "search": ["the learned potential PET-MAD, with D3's dispersion, relaxed 32 placings, and has a work of separation of 1.21 J/m² for this one", "InBr ends, before relaxing and in one cell of its face, in In, Br at 0.6 Å, Br at 3.0 Å", "TmAu ends, before relaxing and in one cell of its face, in TmAu, TmAu at 2.5 Å", "the potential has no spin, and was given Y in place of Tm"], "other_endings": [], "bonding": "shortest distance across 2.80 Å (Tm–Br, the film's atom first); contacts within 1.17 times their covalent radii and 0.7 Å of both atoms' shortest: Tm–Br 7.8 per nm² at 2.80–2.90 Å, Au–In 4.9 per nm² at 2.83–2.90 Å, Tm–In 4.9 per nm² at 3.23–3.41 Å", "structure": {"cell_A": [[-8.998, 4.54, 0.0], [-4.499, -9.08, 0.0], [0.0, 0.0, 50.4]], "symbols": "In Br Br In In Br Br In In Br Br In In Br Br In In Br Br In In Br Br In In Br Br In In Br Br In In Br Br In In Br Br In In Br Br In In Br Br In In Br Br In In Br Br In In Br Br In In Br Br In In Br Br In In Br Br In In Br Br In In Br Br In Tm Au Tm Au Tm Au Tm Au Tm Au Tm Au Tm Au Tm Au Tm Au Tm Au Tm Au Tm Au Tm Au Tm Au Tm Au Tm Au Tm Au Tm Au Tm Au Tm Au Tm Au Tm Au Tm Au Tm Au Tm Au Tm Au Tm Au Tm Au Tm Au Tm Au", "substrate_atoms": 80, "positions_from_the_learned_potential_A": [[-4.5, -1.14, 7.64], [-6.75, -3.4, 8.22], [-9.0, -1.13, 10.63], [-6.75, -3.4, 11.21], [-6.75, -1.14, 13.78], [-9.0, -3.4, 14.37], [-6.75, -1.14, 16.76], [-9.0, -3.4, 17.36], [-4.5, -1.14, 19.89], [-6.75, -3.4, 20.48], [-9.0, -1.14, 22.87], [-6.75, -3.4, 23.47], [-6.59, -1.1, 25.68], [-8.23, -2.68, 27.51], [-5.52, -1.92, 29.79], [-9.69, -3.55, 29.72], [-9.0, -5.68, 7.64], [-6.75, 1.14, 8.22], [-9.0, 3.41, 10.63], [-6.75, 1.14, 11.21], [-6.75, 3.4, 13.78], [-9.0, 1.14, 14.37], [-11.25, -5.67, 16.76], [-9.0, 1.14, 17.36], [-9.0, -5.67, 19.89], [-6.75, 1.14, 20.48], [-9.0, 3.4, 22.87], [-6.75, 1.14, 23.47], [-8.26, 3.72, 25.92], [-8.82, 0.86, 26.48], [-10.13, -5.52, 27.77], [-5.29, 1.44, 29.68], [-9.0, 3.4, 7.64], [-2.25, -3.4, 8.22], [-4.5, -1.13, 10.63], [-2.25, -3.4, 11.21], [-2.25, -1.14, 13.78], [-4.5, -3.4, 14.37], [-2.25, -1.14, 16.76], [-4.5, -3.4, 17.36], [-9.0, 3.4, 19.89], [-2.25, -3.4, 20.48], [-4.5, -1.14, 22.87], [-2.25, -3.4, 23.47], [-2.27, -1.45, 26.87], [-4.49, -3.5, 26.32], [-8.33, 3.3, 29.79], [-2.77, -3.37, 29.61], [-4.5, -5.68, 7.64], [-6.75, -7.94, 8.22], [-9.0, -5.67, 10.63], [-6.75, -7.94, 11.21], [-6.75, -5.67, 13.78], [-4.5, 1.14, 14.37], [-6.75, -5.67, 16.76], [-4.5, 1.14, 17.36], [-4.5, -5.67, 19.89], [-6.75, -7.94, 20.48], [-9.0, -5.67, 22.87], [-6.75, -7.94, 23.47], [-7.08, -5.39, 26.27], [-4.46, 0.47, 26.9], [-6.87, -5.3, 29.72], [-2.18, -0.39, 29.81], [-9.0, -1.14, 7.64], [-11.25, -3.4, 8.22], [-4.5, -5.67, 10.63], [-11.25, -3.4, 11.21], [-11.25, -1.14, 13.78], [-4.5, -7.94, 14.37], [-11.25, -1.14, 16.76], [-4.5, -7.94, 17.36], [-9.0, -1.14, 19.89], [-11.25, -3.4, 20.48], [-4.5, -5.67, 22.87], [-11.25, -3.4, 23.47], [-11.25, -1.02, 26.83], [-4.99, -7.51, 27.74], [-8.98, -0.19, 29.93], [-3.57, -6.26, 29.8], [-4.38, -0.68, 42.76], [-7.38, -1.06, 42.47], [-6.63, 0.45, 40.05], [-5.12, -2.2, 40.23], [-4.37, -0.69, 37.48], [-7.37, -1.06, 37.48], [-6.63, 0.48, 34.94], [-5.11, -2.23, 34.66], [-4.43, -0.67, 32.13], [-7.39, -1.1, 32.72], [-8.88, 1.59, 42.76], [-2.88, -3.33, 42.47], [-2.13, -1.82, 40.05], [-9.62, 0.07, 40.23], [-8.87, 1.58, 37.48], [-2.87, -3.33, 37.48], [-2.12, -1.83, 34.97], [-9.63, 0.07, 34.67], [-8.86, 1.62, 32.09], [-2.85, -3.28, 32.52], [-5.88, -3.71, 42.76], [-8.88, -4.09, 42.47], [-8.12, -2.58, 40.05], [-6.62, -5.22, 40.23], [-5.87, -3.71, 37.48], [-8.87, -4.09, 37.48], [-8.12, -2.62, 34.96], [-6.61, -5.21, 34.54], [-5.86, -3.74, 31.97], [-8.92, -4.07, 32.52], [-10.38, -1.44, 42.76], [-4.38, -6.36, 42.47], [-3.63, -4.85, 40.05], [-11.12, -2.95, 40.23], [-10.37, -1.44, 37.48], [-4.37, -6.36, 37.48], [-3.64, -4.83, 34.92], [-11.13, -2.94, 34.7], [-10.38, -1.42, 32.1], [-4.38, -6.37, 32.56], [-7.38, -6.73, 42.76], [-5.88, 1.97, 42.47], [-9.62, -5.6, 40.05], [-3.62, 0.83, 40.23], [-7.37, -6.74, 37.48], [-5.87, 1.96, 37.48], [-9.61, -5.6, 34.91], [-3.62, 0.83, 34.71], [-7.34, -6.81, 32.05], [-5.84, 2.01, 32.52], [-11.88, -4.46, 42.76], [-1.38, -0.3, 42.47], [-5.13, -7.87, 40.05], [-8.12, 3.1, 40.23], [-11.87, -4.47, 37.48], [-1.37, -0.31, 37.48], [-5.13, -7.84, 34.97], [-8.13, 3.15, 34.66], [-11.93, -4.39, 32.09], [-1.44, -0.3, 32.65]], "relaxed_positions_A": [[-4.5, -1.14, 7.64], [-6.75, -3.4, 8.22], [-9.0, -1.13, 10.63], [-6.75, -3.4, 11.21], [-6.75, -1.14, 13.78], [-9.0, -3.4, 14.37], [-6.75, -1.14, 16.76], [-9.0, -3.4, 17.36], [-4.5, -1.14, 19.89], [-6.75, -3.4, 20.48], [-9.0, -1.14, 22.87], [-6.75, -3.4, 23.47], [-6.62, -1.08, 25.7], [-8.2, -2.69, 27.52], [-5.53, -1.9, 29.87], [-9.71, -3.57, 29.74], [-9.0, -5.68, 7.64], [-6.75, 1.14, 8.22], [-9.0, 3.41, 10.63], [-6.75, 1.14, 11.21], [-6.75, 3.4, 13.78], [-9.0, 1.14, 14.37], [-11.25, -5.67, 16.76], [-9.0, 1.14, 17.36], [-9.0, -5.67, 19.89], [-6.75, 1.14, 20.48], [-9.0, 3.4, 22.87], [-6.75, 1.14, 23.47], [-8.29, 3.76, 25.92], [-8.78, 0.88, 26.56], [-10.15, -5.5, 27.73], [-5.31, 1.55, 29.74], [-9.0, 3.4, 7.64], [-2.25, -3.4, 8.22], [-4.5, -1.13, 10.63], [-2.25, -3.4, 11.21], [-2.25, -1.14, 13.78], [-4.5, -3.4, 14.37], [-2.25, -1.14, 16.76], [-4.5, -3.4, 17.36], [-9.0, 3.4, 19.89], [-2.25, -3.4, 20.48], [-4.5, -1.14, 22.87], [-2.25, -3.4, 23.47], [-2.32, -1.44, 26.78], [-4.47, -3.51, 26.38], [-8.35, 3.29, 29.86], [-2.8, -3.43, 29.61], [-4.5, -5.68, 7.64], [-6.75, -7.94, 8.22], [-9.0, -5.67, 10.63], [-6.75, -7.94, 11.21], [-6.75, -5.67, 13.78], [-4.5, 1.14, 14.37], [-6.75, -5.67, 16.76], [-4.5, 1.14, 17.36], [-4.5, -5.67, 19.89], [-6.75, -7.94, 20.48], [-9.0, -5.67, 22.87], [-6.75, -7.94, 23.47], [-7.08, -5.37, 26.32], [-4.48, 0.46, 26.95], [-6.78, -5.3, 29.78], [-2.25, -0.44, 29.79], [-9.0, -1.14, 7.64], [-11.25, -3.4, 8.22], [-4.5, -5.67, 10.63], [-11.25, -3.4, 11.21], [-11.25, -1.14, 13.78], [-4.5, -7.94, 14.37], [-11.25, -1.14, 16.76], [-4.5, -7.94, 17.36], [-9.0, -1.14, 19.89], [-11.25, -3.4, 20.48], [-4.5, -5.67, 22.87], [-11.25, -3.4, 23.47], [-11.18, -1.13, 26.72], [-4.97, -7.48, 27.68], [-9.01, -0.18, 29.99], [-3.45, -6.35, 29.75], [-4.39, -0.67, 42.55], [-7.39, -1.05, 42.26], [-6.64, 0.46, 39.84], [-5.14, -2.18, 40.01], [-4.39, -0.67, 37.26], [-7.39, -1.05, 37.26], [-6.65, 0.48, 34.84], [-5.09, -2.27, 34.63], [-4.45, -0.66, 32.2], [-7.39, -1.09, 32.67], [-8.89, 1.6, 42.55], [-2.89, -3.32, 42.26], [-2.14, -1.81, 39.84], [-9.64, 0.09, 40.01], [-8.88, 1.6, 37.26], [-2.89, -3.32, 37.26], [-2.14, -1.82, 34.84], [-9.68, 0.11, 34.64], [-8.88, 1.61, 32.14], [-2.88, -3.3, 32.48], [-5.89, -3.69, 42.55], [-8.89, -4.07, 42.26], [-8.14, -2.56, 39.84], [-6.64, -5.21, 40.01], [-5.89, -3.7, 37.26], [-8.88, -4.08, 37.26], [-8.12, -2.6, 34.85], [-6.63, -5.2, 34.51], [-5.9, -3.71, 32.03], [-8.98, -4.06, 32.49], [-10.39, -1.42, 42.55], [-4.39, -6.34, 42.26], [-3.64, -4.83, 39.84], [-11.14, -2.94, 40.01], [-10.38, -1.43, 37.26], [-4.39, -6.35, 37.26], [-3.65, -4.84, 34.82], [-11.14, -2.95, 34.65], [-10.35, -1.44, 32.18], [-4.31, -6.36, 32.49], [-7.39, -6.72, 42.55], [-5.89, 1.98, 42.26], [-9.64, -5.59, 39.84], [-3.64, 0.84, 40.01], [-7.39, -6.72, 37.26], [-5.89, 1.98, 37.26], [-9.62, -5.59, 34.81], [-3.64, 0.86, 34.69], [-7.33, -6.76, 32.1], [-5.81, 2.0, 32.49], [-11.89, -4.45, 42.55], [-1.39, -0.29, 42.26], [-5.14, -7.86, 39.84], [-8.14, 3.11, 40.01], [-11.88, -4.46, 37.26], [-1.39, -0.29, 37.26], [-5.14, -7.84, 34.84], [-8.14, 3.14, 34.66], [-11.95, -4.43, 32.16], [-1.5, -0.26, 32.59]], "largest_force_eV_per_A": 0.032}, "notes_on_the_results": {"warnings": ["The joined cell has rearranged, moving an atom of In in InBr by 3.7 Å, and another search could end elsewhere."]}, "run_times": ["structure search with the learned potential PET-MAD and D3 (140 atoms): 266 s on 16 vCPUs (AMD EPYC).", "r²SCAN+rVV10 potentials and edges of a bulk crystal in our DFT code (4 atoms): 7 s on 16 vCPUs (AMD EPYC).", "HSE06 band edges of a bulk crystal in our DFT code (4 atoms): 8 s on 16 vCPUs (AMD EPYC).", "r²SCAN+rVV10 relaxation of a slab in our DFT code, 3 runs (60 to 140 atoms): 58 to 853 s each on 16 vCPUs (Intel Xeon).", "r²SCAN+rVV10 single point of a slab in our DFT code (140 atoms): 413 s on 60 vCPUs (Intel Xeon).", "r²SCAN+rVV10 single point of a slab in our DFT code, 2 runs (60 to 80 atoms): 194 to 438 s each on 16 vCPUs (Intel Xeon)."]}